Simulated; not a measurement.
{"series": "Local modes of Y_Al–H_i(-1) across hosts", "what_changes": "the host", "about": "These values are gathered from the members' own records, and the series may have further members that aren't given here. A pair of members is compared in the methods that have both. The methods disagree on it if two put it in opposite orders, each by more than any stated margin, and it's otherwise too close to tell if one is within that margin. Signs are counted likewise. A percentage is null where the mean size is within the margin. Agreement between methods doesn't show that they're right.", "quantities": [{"quantity": "the harmonic wavenumber of the highest local vibrational mode of the defect's light atoms and their neighbours, in cm⁻¹", "methods_and_checks": ["Plane-wave PAW DFT in VASP, by finite displacements, in cells of 64 to 224 sites. Each method relaxes the defect itself, on one fixed lattice. A mode counts as local only outside the host's phonon bands, so a defect with none may still vibrate faster than one whose mode lies in a gap between them. Another method's value is for the mode that is highest in r²SCAN, though it may not be that method's own highest. It's r²SCAN's value times their ratio, which may be from a smaller cell or fewer k-points. A small v is a vacancy. For modes of H, r²SCAN passed a check against 43 measured lines, mostly stretches, in Si, Ge, III–V and II–VI compounds and oxides. Taking the anharmonic fundamental where one is given, it was 3.3% off on average and 12% at worst, and its changes between defects in one host were 15% off, with the right sign in all 61 that were over 3%. Ten of those stretches have only a harmonic value, which was 5% too high on average. With the same anharmonic shifts, HSE06 was about 4% off (mostly too high), PBEsol 6% (mostly too low) and RPBE 3%."], "members": [{"member": "wurtzite AlN", "note": "In r²SCAN it lies 97% above the host's phonon bands. The light atom with the largest share is H (98%), which is nearest to Al at 1.77 Å and Al at 1.77 Å.", "r²SCAN": 1771.0, "HSE06": 1762.0, "PBEsol": 1704.0, "RPBE": 1717.0}, {"member": "α-Al₂O₃", "note": "In r²SCAN it lies 182% above the host's phonon bands. The light atom with the largest share is H (99%), which is nearest to Al at 1.60 Å and Y at 1.82 Å.", "r²SCAN": 2470.0, "HSE06": 2455.0, "PBEsol": 2409.0, "RPBE": 2442.0}], "agreement": {"margin": 10.0, "all methods": {"on_each_member's_sign": {"agree": 2, "disagree": 0}, "on_each_pair's_order": {"agree": 1, "disagree": 0}}, "HSE06 against r²SCAN": {"on_each_member's_sign": {"agree": 2, "disagree": 0}, "on_each_pair's_order": {"agree": 1, "disagree": 0}, "mean_difference": -12.0, "mean_absolute_difference_as_percent_of_the_mean_size": 0.6, "mean_absolute_difference_in_changes_between_members_as_percent_of_their_mean_size": 0.9}, "PBEsol against r²SCAN": {"on_each_member's_sign": {"agree": 2, "disagree": 0}, "on_each_pair's_order": {"agree": 1, "disagree": 0}, "mean_difference": -64.0, "mean_absolute_difference_as_percent_of_the_mean_size": 3.0, "mean_absolute_difference_in_changes_between_members_as_percent_of_their_mean_size": 0.9}, "RPBE against r²SCAN": {"on_each_member's_sign": {"agree": 2, "disagree": 0}, "on_each_pair's_order": {"agree": 1, "disagree": 0}, "mean_difference": -41.0, "mean_absolute_difference_as_percent_of_the_mean_size": 1.9, "mean_absolute_difference_in_changes_between_members_as_percent_of_their_mean_size": 3.7}}}]}